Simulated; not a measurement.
{"solid": "Si", "about": "An element, for the thermochemistry of conductors' atomic layer deposition. It was relaxed from a database's structure, with no shaking. No other forms were searched, so this needn't be the lowest or the usual one.", "method": "Plane-wave PAW DFT, with no Hubbard U or spin–orbit coupling. rev-vdW-DF2 made the structures, and the other functionals are single points on those. Each energy had a search for lower electronic states, and is extrapolated to no smearing. optB88-vdW is close kin to rev-vdW-DF2, so their agreement shows little, and RPBE has no dispersion, which leaves layered and molecular crystals strained or unbound. Every functional's thermal terms come from rev-vdW-DF2's harmonic phonons (by phonopy), at a fixed volume, with no electronic, magnetic or configurational entropy. Melting, sublimation and other changes of phase are ignored.", "in_rev-vdW-DF2": {"space_group": "Fd-3m (227)", "volume_in_Å³_an_atom": 20.31, "shortest_distances_in_Å": {"Si–Si": 2.363}, "structure": {"cell": {"a_Å": 3.859, "b_Å": 3.859, "c_Å": 3.859, "alpha": 60.0, "beta": 60.0, "gamma": 60.0}, "fractional_positions": "Si 0.7500 0.7500 0.7500; Si 0.5000 0.5000 0.5000"}, "phonons": {"atoms_in_the_supercell": 54, "highest_in_cm⁻¹_with_no_LO–TO_splitting": 502, "zero_point_energy_in_eV_an_atom": 0.06, "entropy_at_298_K_in_J/K_a_mole_of_formula_units": 19.7}}, "Kohn–Sham_gap_in_eV_on_the_k-mesh,_which_can_miss_the_band_edges_or_a_crossing": {"rev-vdW-DF2": 0.63, "r²SCAN+rVV10": 0.77, "optB88-vdW": 0.72, "RPBE": 0.67}, "relaxed_in_each_other_functional": {"r²SCAN+rVV10": {"volume_changes_by_percent": -1.2}, "optB88-vdW": {"volume_changes_by_percent": 0.5}, "RPBE": {"volume_changes_by_percent": 2.5}}, "run_times": ["rev-vdW-DF2 relaxation of a crystal (2 atoms): 4 s on 16 vCPUs (AMD EPYC).", "rev-vdW-DF2 single point, with a search for lower electronic states (2 atoms): 6 s on 16 vCPUs (AMD EPYC).", "r²SCAN+rVV10 single point, with a search for lower electronic states (2 atoms): 6 s on 16 vCPUs (AMD EPYC).", "optB88-vdW single point, with a search for lower electronic states (2 atoms): 4 s on 16 vCPUs (AMD EPYC).", "RPBE single point, with a search for lower electronic states (2 atoms): 4 s on 16 vCPUs (AMD EPYC).", "rev-vdW-DF2 forces for phonopy's finite displacements, in the DFT code (54 atoms): 32 s on 16 vCPUs (AMD EPYC).", "r²SCAN+rVV10 relaxation of a crystal (2 atoms): 4 s on 16 vCPUs (AMD EPYC).", "optB88-vdW relaxation of a crystal (2 atoms): 4 s on 16 vCPUs (AMD EPYC).", "RPBE relaxation of a crystal (2 atoms): 3 s on 16 vCPUs (AMD EPYC)."]}